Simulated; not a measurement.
{"title": "Re dissolved in NbO-type WN", "series": ["Guests in NbO-type WN, between the sites", "Guests in NbO-type WN, on the W site", "Re in conducting nitrides, between the sites", "Re in conducting nitrides, on a metal's site"], "method": "Plane-wave PAW DFT in our DFT code, in a neutral periodic cell of the ideal crystal, of fixed size, at 0 K, with no zero-point energy or spin–orbit coupling. The learned potential PET-OMat-S 1.0 proposed starting structures, and gives none of the values. r²SCAN relaxed them with quicker settings: a 2×2×2 k-mesh, a smearing of 0.2 eV, coarser grids, larger cores for a host's late metals, and plane waves that fade out around 390 eV. r²SCAN's energies are single points at those structures, on a 6×6×6 mesh (interpolated from a coarser one) with that cutoff at 510 eV and a search for lower electronic and magnetic states, and are extrapolated from a smearing of 0.1 eV to none. PBEsol, RPBE and optB86b-vdW gave single points on the coarse mesh, with spin only where r²SCAN has moments and with those structures stretched to each one's own lattice, and take r²SCAN's correction for the mesh.", "definitions": "A solution energy is that of putting one guest atom in the crystal, and is positive where that costs energy. The guest comes from hexagonal close-packed Re. A removed host atom goes to a reservoir at either of two limits. Each is where the host meets that pure element (body-centred cubic W; N₂ gas) or, if that comes first, where the other element's vacancies cost nothing. Each method has its own limits, which are named as in r²SCAN. These are outer bounds, which ignore antisites, the host's other compounds and any that the guest would form. A relaxation volume is by how much the defect would swell a free crystal, from the cell's pressure. The strain energy is roughly what that swelling would take off the solution energy, and hasn't been taken off. A route's highest saddle includes the making of any vacancy, and so is its activation energy in equilibrium, along its easiest direction. Routes and sites that aren't listed aren't compared, and may be lower.", "known_errors": "These solution energies haven't been checked against measurements. Interstitials' barriers in compounds haven't been checked against measurements. In tests, a final mesh 1.6 times as dense moved 9 solution energies by 0.03 eV on average (0.9% of their size, and 0.06 eV at most). Cells of twice the size moved 15 solution energies by 0.05 eV on average (1.4% of their size, and 0.19 eV at most). VASP in our DFT code's place moved 9 solution energies by 0.01 eV on average (0.3% of their size, and 0.03 eV at most).", "host": {"name": "NbO-type WN", "structure": "NbO type, which is rock salt with ordered vacancies on a quarter of both sites", "space_group": "Pm-3m (221)", "r²SCAN lattice constants, Å": [4.101, 4.101, 4.101], "r²SCAN bulk modulus, GPa": 371, "supercell": "96 sites, at least 11.6 Å from their images", "formation energy, eV per atom": {"r²SCAN": -0.48, "PBEsol": -0.55, "RPBE": -0.24, "optB86b-vdW": -0.54}, "r²SCAN mean Bader charges, e": {"W": 1.51, "N": -1.51}, "r²SCAN chemical potentials, in eV from the pure elements'": {"W-rich": {"W": 0.0, "N": -0.96}, "N-rich": {"W": -0.96, "N": 0.0}}}, "sites": {"on the W site": {"solution energy, eV": {"against pure W": {"r²SCAN": 0.72, "PBEsol": 0.73, "RPBE": 0.72, "optB86b-vdW": 0.75}, "W-rich": {"r²SCAN": 0.72, "PBEsol": 0.73, "RPBE": 0.72, "optB86b-vdW": 0.75}, "N-rich": {"r²SCAN": -0.24, "PBEsol": -0.36, "RPBE": 0.25, "optB86b-vdW": -0.34}}, "agreement": "r²SCAN, PBEsol, RPBE and optB86b-vdW put its value against pure W from 0.72 to 0.75 eV, a spread of 4% of r²SCAN's value.", "in r²SCAN": {"guest's nearest atoms' distances, Å": {"N": [1.99, 2.03, 2.03, 2.08]}, "guest's Bader charge, e": 1.11, "guest's Bader volume, Å³": 13.3, "guest's moment, μB": 0.0, "relaxation volume, Å³": -0.9, "those distances in the perfect crystal, Å": {"N": [2.05, 2.05, 2.05, 2.05]}, "guest's distance from the site, Å": 0.04, "largest move of a host atom, Å": 0.05, "strain energy of the fixed cell, eV": 0.0, "atoms around the guest (x y z from it, Å)": "N 1.99 0.00 0.00; N -0.04 0.00 2.03; N -0.04 0.00 -2.03; N -2.08 0.00 0.00; W 2.01 2.09 0.00; W 2.01 -2.09 0.00; W -2.10 -2.01 0.00; W -2.10 2.01 0.00; W -0.04 -2.05 2.05; W -0.04 -2.05 -2.05; W -0.04 2.05 2.05; W -0.04 2.05 -2.05"}}, "added, as an interstitial": {"solution energy, eV": {"r²SCAN": 1.56, "PBEsol": 1.17, "RPBE": 1.65, "optB86b-vdW": 1.31}, "agreement": "r²SCAN, PBEsol, RPBE and optB86b-vdW put it from 1.17 to 1.65 eV, a spread of 31% of r²SCAN's value.", "in r²SCAN": {"form": "The guest is on a site of W, 0.0 Å from its centre. An atom of W (2.7 Å from the guest) lies off the sites, 2.1 Å from an atom of N.", "guest's nearest atoms' distances, Å": {"N": [2.05, 2.05, 2.1, 2.11]}, "guest's Bader charge, e": 0.9, "guest's Bader volume, Å³": 13.4, "guest's moment, μB": 0.0, "relaxation volume, Å³": 8.0, "atoms around the guest (x y z from it, Å)": "N -0.01 2.05 0.00; N -2.05 0.00 0.00; N 2.09 0.21 0.00; N -0.20 -2.10 0.00; W 1.89 -1.89 0.00; W -2.05 0.04 -2.04; W -0.04 2.05 2.04; W -2.05 -0.04 2.04; W 0.04 2.05 -2.05; W 0.00 -2.06 2.06; W 2.05 0.00 -2.06; W 2.06 0.07 2.07; W -0.07 -2.06 -2.07", "strain energy of the fixed cell, eV": 0.07}}}, "compared": {"W-rich": {"lowest of these sites": {"r²SCAN": "W site", "PBEsol": "W site", "RPBE": "W site", "optB86b-vdW": "W site"}, "each route's highest saddle over the guest on its lowest site, eV": {"as an interstitial": {"r²SCAN": 5.96, "PBEsol": 5.83, "RPBE": 5.92, "optB86b-vdW": 5.68}}}, "N-rich": {"lowest of these sites": {"r²SCAN": "W site", "PBEsol": "W site", "RPBE": "W site", "optB86b-vdW": "W site"}, "each route's highest saddle over the guest on its lowest site, eV": {"as an interstitial": {"r²SCAN": 6.92, "PBEsol": 6.92, "RPBE": 6.39, "optB86b-vdW": 6.76}}}}, "run_times": ["r²SCAN relaxation of the perfect supercell, in our DFT code (96 atoms): 46 s on 16 vCPUs (AMD EPYC).", "r²SCAN single points at the full cutoff, on the fine mesh with a search for lower electronic states, and on the coarse mesh, in our DFT code (96 atoms): 579 s on 16 vCPUs (AMD EPYC).", "single points in PBEsol, RPBE, optB86b-vdW, in our DFT code (96 atoms): 85 s on 8 vCPUs (AMD EPYC).", "relaxations of a reference crystal or molecule in each functional, in our DFT code, 8 runs (1 to 6 atoms): 7 to 15 s each on 8 vCPUs (AMD EPYC).", "a search for single sites' forms with the learned potential PET-OMat-S 1.0, which only proposes structures (96 atoms): 64 s on 4 vCPUs (AMD EPYC).", "r²SCAN relaxations of one site, in our DFT code (96 atoms): 219 s on 8 vCPUs (Intel Xeon 6975P-C).", "r²SCAN single points at the full cutoff, on the fine mesh with a search for lower electronic states, and on the coarse mesh, in our DFT code, 7 runs (96 to 97 atoms): 24 to 43 s each on one H100.", "single points in PBEsol, RPBE, optB86b-vdW, in our DFT code, 2 runs (96 to 97 atoms): 12 to 78 s each on one H100.", "a search for forms and paths with the learned potential PET-OMat-S 1.0, which only proposes structures, 2 runs (97 atoms): 1,656 to 2,580 s each on 8 vCPUs (AMD EPYC, Intel Xeon).", "a stretch of the search for the lowest path, which is many r²SCAN relaxations and elastic bands, in our DFT code, 2 runs (97 atoms): 555 to 585 s each on one H100.", "a search for forms and paths with the learned potential PET-MAD-S 1.6, which only proposes structures (97 atoms): 3,534 s on 8 vCPUs (Intel Xeon)."]}